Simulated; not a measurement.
{"formula": "GaNb2S4", "space_group": "Imm2", "property": "plasma frequency and Fermi velocity", "method": {"name": "r²SCAN", "program": "The DFT code and BoltzTraP2 26.3.1", "known_error": "In our tests on 28 metals, its plasma frequencies missed the measured ones by 13% in the median and were mostly too high, most of all in the magnets Fe and FeSn, at 1.7 and 2.6 times the measured."}, "notes": ["BoltzTraP2 interpolated the bands from 1855 irreducible k-points. The sums over the Fermi surface are at 300 K, without spin–orbit coupling. The plasma frequency is Drude's, unscreened. All electrons are taken to have one mean free path λ, which isn't calculated. Correlations that make electrons heavier are left out."], "values": {"plasma_frequency_eV": 2.47, "rms_fermi_velocity_1e5_m_per_s": 3.53, "resistivity_times_mean_free_path_1e-16_ohm_m2": 29.7, "lowest_plasma_frequency_eV": 1.54, "highest_plasma_frequency_eV": 3.04, "resistivity_times_mean_free_path_along_best_axis_1e-16_ohm_m2": 19.4, "resistivity_times_mean_free_path_along_worst_axis_1e-16_ohm_m2": 87.3}, "structure": {"cell": {"a": 3.362, "b": 14.882, "c": 5.807}, "sites": [["Ga", "2a", 0, 0, 0], ["Nb", "4d", 0, 0.2518, 0.0238], ["S", "4d", 0, 0.1452, 0.693], ["S", "4d", 0, 0.3538, 0.6875]], "relaxed_in": "r²SCAN", "starting_structure": "a guess, made by putting other elements into a structure that a learned potential had relaxed, and scaling its cell"}, "ground_state": {"method": "r²SCAN", "program": "dft", "energy_above_hull_meV_per_atom": 98, "magnetic_order": "none"}, "notes_on_the_results": {"notes": ["The plasma frequency is 3.04 eV along c, 2.60 along a and 1.54 along b, with a root mean square of 2.47. On their own k-mesh, these sums have 0.39 states per eV and atom at the Fermi level.", "The resistivity times λ is 19.4 × 10⁻¹⁶ Ω m² along c, 26.4 along a and 87.3 along b, with a harmonic mean of 29.7."]}, "run_times": {"this_property": ["r²SCAN single point with band energies (7 atoms, 432 k-points, bands at 100 k-points): 17 s on 4 vCPUs (AMD EPYC).", "r²SCAN single point with band energies, 6 runs (7 atoms, 432 k-points): from 13 s (bands at 258 k-points) to 31 s (bands at 1,855 k-points) on 16 vCPUs (AMD EPYC), summing to 1.8 min.", "BoltzTraP2, band interpolation and Boltzmann transport, 4 runs (7 atoms, 3 bands): from 3 s (100 irreducible k-points) to 20 s (1,855 irreducible k-points) on 4 vCPUs (AMD EPYC), summing to 30 s.", "Together these used 32 vCPU-minutes."]}}